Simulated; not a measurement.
{"reaction": "W(CH3)3Cl3 + Al(CH3)3 → W(CH3)4Cl2 + Al(CH3)2Cl", "what": "Exchange of ligands in the gas: Cl on W changes places with CH3 on the Al of Al(CH3)3.", "about": "One reaction of two uncharged molecules in the gas. The first is a precursor for atomic layer or chemical vapour deposition, a fragment of one or the product of its earlier exchanges, and the other a co-reactant, etchant, by-product or radical that it may meet. Such reactions run where doses overlap, and are only analogues of those on a surface. The reaction was listed by rule, so the same pair may react faster in another way, and its molecules may never have been made. Each is taken as a monomer, though some, such as BH3 and many of Al's, dimerise. Formulas show which atoms are joined, and no multiple bonds.", "method": {"program": "PySCF 2.15.1, in Gaussian basis sets with density fitting. Elements beyond Kr have scalar-relativistic core potentials, and lighter ones no relativity.", "search": "The learned potential OrbMol-v2 searched each molecule's shapes, conformers and spins. It sought the path from random guesses with the bonds half made, and by drawing the free molecules together, and followed each saddle down on both sides. Isomers of one complex are taken to interconvert freely.", "structures": "The lowest few forms of each molecule and the lowest path's saddles were relaxed in ωB97X-D3(BJ), in def2-TZVP with def2-SVP on C and H. So were that path's intermediates, and the reactants' complex and the deepest one where the potential binds them by over 34 kJ/mol, in one whole spin. That functional also gave the harmonic vibrations (by finite differences), the dipoles, the Mayer bond orders and the Hirshfeld charges, whose free atoms are spherical, spin-restricted Hartree–Fock ones.", "energies": "Single points on those structures in def2-TZVPD, with no counterpoise correction. ωB97M-V is the main method, and each molecule has the spin that is lowest in it. Open shells are unrestricted, and so is a singlet saddle, pair's complex or molecule with a partly filled d shell, where ωB97X-D3(BJ) finds that lower. Those states were tested for stability only in that functional, from which the others start. The d⁰ molecules of Cr, Ru and Os were tested too, unless a doubt says otherwise, but are taken as open shells only where all four functionals prefer that by 8 kJ/mol or more, since exact exchange favours it. Other singlet molecules are restricted and untested. r²SCAN has no exact exchange, and usually puts barriers too low. Spin–orbit coupling is left out, but for the levels of free O, OH and halogen atoms, which are from separate first-order PBE0 runs in our DFT code.", "CCSD(T)": "On restricted Hartree–Fock orbitals with a frozen core, in def2-TZVPP, plus MP2's change on going to def2-QZVPP. It isn't extrapolated to a complete basis. Transition metals' outer s and p shells, and the d shells of Ga to Br and In to I, are correlated in these valence bases with no counterpoise correction, which overbinds their saddles and complexes (by up to 26 kJ/mol, or 39%, in a few tests in MP2).", "thermal_terms": "Ideal gases at 1 bar, of rigid rotors with unscaled harmonic vibrations, each in one conformer. The entropy of modes under about 100 cm⁻¹ is damped by Grimme's formula. All the methods share these terms.", "rates": "Transition-state theory from the free reactants over each saddle, with Eckart's tunnelling. That is in series with their meeting, as hard spheres 5 Å across, and with the products' parting, by detailed balance with such a meeting (or for a single product, with its falling apart at kT/h). They're forward rates, in the limit of high pressure, with any complex in a steady state. An error of 10 kJ/mol changes one eightfold at 300 °C. The shared entropies' error can be tenfold too, and isn't in the spread."}, "known_errors": ["Against measurements on small molecules, ωB97M-V missed three of our five marks. Its reaction enthalpies are off by 7 kJ/mol on average (8%) in 27 cases with no transition metal, which passed, and by 20 (24%) in 14 with one, which missed. Its 16 rates of abstraction are off threefold on average, which passed. Its 12 other rates are off twentyfold, and their changes between like cases by 106%, which missed. The worst are its only two of transition metals: Ti(NMe2)4 with NH3 is ten million times too slow, for no known reason, and Fe(CO)4 with H2, which changes spin, 20,000 times too fast. Its 20 activation energies are off by 7 kJ/mol (42%), which missed. In that order CCSD(T), which lacks that Ti case, is off by 6%, 16%, elevenfold, eightfold and 21%. Four more cases have no calculated rate. Nearly all the rates are of silanes and germanes, and none is of Mo, W, Ru, Rh or Ir, nor of an exchange between centres, a silylation, an addition to an oxo or a transfer of O.", "In 47 random cases with a rate, most of them small, a separate search from other random starts gave one over ten times higher in 1 (2%), by 300,000 times, and over ten times lower in 2.", "DFT refines only the potential's lowest saddle for a stage, unless that fails. "], "molecules": {"W(CH3)3Cl3": {"spin": "singlet", "reacting_bonds": ["W–Cl 2.32 Å, order 1.08"], "charges_e": ["W +0.60"], "dipole_D": 2.7, "symmetry_number": 1}, "Al(CH3)3": {"spin": "singlet", "reacting_bonds": ["Al–C 1.96 Å, order 1.05"], "dipole_D": 0.01, "symmetry_number": 6}, "W(CH3)4Cl2": {"spin": "singlet", "reacting_bonds": ["W–C 2.16 Å, order 1.04"], "charges_e": ["W +0.61"], "dipole_D": 2.35, "symmetry_number": 1}, "Al(CH3)2Cl": {"spin": "singlet", "reacting_bonds": ["Al–Cl 2.11 Å, order 1.14"], "charges_e": ["Al +0.58"], "dipole_D": 2.18, "symmetry_number": 2}}, "reaction_enthalpy_at_298_K_kJ_mol": {"ωB97M-V": -62.6, "PW6B95-D3(BJ)": -56.2, "PBE0-D3(BJ)": -56.9, "r²SCAN-D4": -54.0, "CCSD(T)": -63.4, "range": "9.4 kJ/mol, 16% of their mean size", "signs": "agree"}, "of_which_zero_point_kJ_mol": 4.8, "reaction_entropy_at_298_K_J_mol_K": -5.1, "ωB97M-V_reaction_free_energy_at_1_bar_kJ_mol": {"100 °C": -60.9, "200 °C": -60.7, "300 °C": -60.5, "400 °C": -60.3}, "paths": [{"whole_spin": "singlet", "tries": 176, "path": "The lowest found. A lower one may exist.", "stages": [{"saddle_between": "the reactants' complex and the products' complex, by descents on the potential, whose saddle is like this one", "imaginary_mode_cm-1": "65i", "enthalpy_over_the_free_reactants_at_298_K_kJ_mol": {"ωB97M-V": -35.8, "PW6B95-D3(BJ)": -43.2, "PBE0-D3(BJ)": -36.0, "r²SCAN-D4": -34.8, "range": "8.4 kJ/mol, 22% of their mean size", "signs": "agree"}, "of_which_zero_point_kJ_mol": 9.6, "entropy_at_298_K_J_mol_K": -206.8, "parting": ["W–Cl 2.46 Å, order 0.67", "Al–C 1.99 Å, order 0.89"], "forming": ["W–C 3.23 Å, order 0.20", "Al–Cl 2.39 Å, order 0.43"], "charge_on_the_first_reactants_atoms_e": 0.28, "structure_Å": "W 0.00 0.00 0.00; C 1.95 0.90 0.11; H 2.04 1.64 -0.70; H 2.73 0.13 -0.03; H 2.12 1.40 1.07; C 1.06 -0.67 -1.73; H 1.77 -1.42 -1.34; H 1.61 0.12 -2.25; H 0.36 -1.17 -2.41; C -0.33 1.98 0.77; H -1.41 2.10 0.90; H 0.04 2.74 0.07; H 0.17 2.09 1.74; Cl -1.01 -2.22 -0.36; Cl -1.52 0.75 -1.52; Cl 0.58 -0.88 1.99; Al -2.87 -1.83 1.08; C -2.49 -3.13 2.51; H -1.54 -2.92 3.03; H -3.28 -3.11 3.28; H -2.44 -4.16 2.13; C -2.75 0.06 1.68; H -3.07 0.83 0.96; H -1.94 0.46 2.32; H -3.60 -0.06 2.39; C -4.35 -2.11 -0.18; H -4.36 -3.14 -0.59; H -5.33 -1.95 0.30; H -4.29 -1.41 -1.03"}], "lowest_complexes_found": [{"what": "the products' complex", "enthalpy_over_the_free_reactants_at_298_K_kJ_mol": {"ωB97M-V": -144.3, "PW6B95-D3(BJ)": -136.4, "PBE0-D3(BJ)": -129.1, "r²SCAN-D4": -124.4, "range": "19.9 kJ/mol, 15% of their mean size", "signs": "agree"}, "entropy_at_298_K_J_mol_K": -208.8, "parting": ["W–Cl 2.64 Å, order 0.51", "Al–C 3.79 Å, order 0.00"], "forming": ["W–C 2.16 Å, order 1.13", "Al–Cl 2.27 Å, order 0.66"], "other_bonds_between_the_two": ["Cl–Al 2.27 Å, order 0.66"], "charge_on_the_first_reactants_atoms_e": 0.09}, {"what": "the reactants' complex", "enthalpy_over_the_free_reactants_at_298_K_kJ_mol": {"ωB97M-V": -37.3, "PW6B95-D3(BJ)": -41.5, "PBE0-D3(BJ)": -39.3, "r²SCAN-D4": -36.5, "range": "5.0 kJ/mol, 13% of their mean size", "signs": "agree"}, "entropy_at_298_K_J_mol_K": -174.3, "parting": ["W–Cl 2.40 Å, order 0.80", "Al–C 1.98 Å, order 1.00"], "forming": ["W–C 3.90 Å, order 0.05", "Al–Cl 2.54 Å, order 0.30"], "charge_on_the_first_reactants_atoms_e": 0.27}]}], "rates": {"°C": [100, 200, 300, 400], "log10_rate_constant_cm3_per_molecule_and_s": {"ωB97M-V": [-12.2, -13.0, -13.5, -13.8], "PW6B95-D3(BJ)": [-11.2, -12.2, -12.8, -13.3], "PBE0-D3(BJ)": [-12.1, -13.0, -13.5, -13.8], "r²SCAN-D4": [-12.3, -13.1, -13.6, -13.9], "range": [1.1, 0.9, 0.8, 0.6]}, "ωB97M-V_log10_chance_per_collision": [-2.6, -3.5, -4.1, -4.4], "ωB97M-V_limited_at_300_°C_by": "a saddle", "ωB97M-V_tunnelling_factor_at_the_highest_saddle": [1.0, 1.0, 1.0, 1.0]}, "doubts": ["Some of these results are doubtful; see the notes after them."], "notes_on_the_results": {"doubts": ["Its highest saddle lies below the free reactants in electronic energy, where transition-state theory overstates the rate. No barrier was sought on the way into the complex before it."]}, "run_times": ["search over shapes, conformers and spins, with the learned potential OrbMol-v2, 4 runs (10 to 19 atoms): 26 to 73 s each on 4 vCPUs (AMD EPYC).", "ωB97X-D3(BJ) relaxations and vibrations, and single points in four functionals, in PySCF, 2 runs (16 to 19 atoms): 1,533 to 1,835 s each on 8 vCPUs (AMD EPYC, Intel Xeon).", "ωB97X-D3(BJ) relaxations and vibrations, and single points in four functionals, in PySCF, 2 runs (10 to 13 atoms): 141 to 320 s each on 4 vCPUs (AMD EPYC).", "search for a reaction's path, with the learned potential OrbMol-v2, 2 runs (29 atoms): 906 to 2,181 s each on 16 vCPUs (AMD EPYC, Intel Xeon).", "ωB97X-D3(BJ) saddle search and vibrations, and single points in four functionals, in PySCF (29 atoms): 2,823 s on 16 vCPUs (AMD EPYC).", "ωB97X-D3(BJ) relaxation of a complex, its vibrations, and single points in four functionals, in PySCF, 2 runs (29 atoms): 5,100 to 7,052 s each on 16 vCPUs (AMD EPYC).", "CCSD(T) in a triple-zeta basis, and MP2 in that and a quadruple-zeta one, in PySCF, 2 runs (16 to 19 atoms): 3,889 to 5,726 s each on 32 vCPUs (AMD EPYC).", "CCSD(T) in a triple-zeta basis, and MP2 in that and a quadruple-zeta one, in PySCF, 2 runs (10 to 13 atoms): 167 to 398 s each on 8 vCPUs (AMD EPYC)."]}